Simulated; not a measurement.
{"subject": "Segregation of Mo to the Σ5 (001) twist boundary of Ir (fcc)", "series": ["Guests at the Σ5 (001) twist boundary of Ir (fcc), in which the guest changes", "Mo at the grain boundaries of Ir (fcc), in which the boundary changes", "Mo at the Σ5 (001) twist boundary of fcc metals, in which the host changes"], "method": "Plane-wave PAW r²SCAN, at a cutoff of 570 eV, with no spin–orbit coupling, zero-point energy or entropy. The periodic cell has 140 sites and one guest for every 0.74 nm² of the boundary, 8.6 Å from its images. Its size is fixed, and its second boundary, whose atoms are held, is 13.7 Å away. The learned potential PET-MAD proposed forms at the boundary from 35 starts. r²SCAN relaxed 10 of those forms, mostly the likeliest to be lowest. The perfect crystal, in a cell of 108 sites, was searched likewise. The starts had the guest both on sites and in holes, and an atom that it replaces goes to the perfect crystal. The boundary has more symmetry than the whole cell, so some of the forms that were relaxed may be near copies. Only the lowest of any that match is listed. A guest beside a vacancy wasn't tried, and a large one may lie lower there. Relaxations ran to 0.015 eV/Å, looser than the program's default, on 5 k-points with a Gaussian smearing of 0.25 eV. Each energy is a single point on 28 k-points, at a smearing of 0.15 eV, with a search for lower electronic states, extrapolated to no smearing. In those the program solves a few k-points and interpolates to the rest, which isn't its default, and the search's trials take a coarser mesh. The other cells' meshes are about as dense. The other methods are such single points on r²SCAN's lowest structures, scaled to their own volume of Ir: PBEsol (330 eV, lengths × 0.9959) and RPBE (330 eV, lengths × 1.011). Neighbours are an element's atoms up to 1.25 times as far as its nearest. A segregation energy is a form's energy less that of the guest's lowest form in the perfect crystal, so a negative one means that the boundary binds it. Whether the guest would dissolve or precipitate isn't tested.", "known_errors": "In our tests on 14 cases in metals, twice the area moved the lowest segregation energy by 0.04 eV on average (6% of the mean size, and at most 0.20 eV), and the change in the work of separation by 0.05 eV on average (5% of the mean size, and at most 0.39 eV). Harder searches on other potentials found a form over 0.05 eV lower, in the bulk or at the boundary, in none of 40 random cases, and on the faces in 1 of 40.", "lab_check": "This sort missed its lab check, of segregation energies in metals. Differences between guests' enthalpies in one metal were off by 0.43 eV, or 139% of their measured size. The median of three of our higher-energy boundaries stood for a polycrystal. Ours is the lowest site's energy at 0 K, while a measurement is made hot, and averages over many sites.", "clean_boundary": {"method": "r²SCAN", "crystal": "fcc", "sigma": 5, "disorientation_deg": 36.87, "energy_J_m2": 1.34, "excess_volume_A": 0.26, "work_of_separation_J_m2": 4.97, "roomiest_hole_radius_A": 2.02, "roomiest_hole_radius_in_the_bulk_A": 1.92, "repeat_in_coincidence_cells": 1, "found_by": "A search of 1,067 trials on interatomic potentials, ranked by the learned PET-MAD, varied the grains' slide, the boundary's number of atoms and its repeat, at the crystal's composition. r²SCAN relaxed the lowest candidates, and this is the lowest of those that ended soundly, or the simplest that ties with it."}, "in_the_perfect_crystal": [{"form": "in place of Ir", "r²SCAN": {"site_without_the_guest": {"neighbours": "12 Ir at a mean 2.72 Å", "Voronoi_volume_A3": 14.2}, "guest_to_neighbours_A": {"Ir": [2.7, 2.7, 2.7, 2.7, 2.7, 2.7, 2.7, 2.7, 2.7, 2.7, 2.7, 2.7]}, "guest_Voronoi_volume_A3": 14.0, "largest_move_of_the_host_A": 0.03, "guest_Bader_charge_e": 1.23}}], "at_the_boundary": [{"form": "in place of Ir, 3.0 Å from the plane", "r²SCAN": {"site_without_the_guest": {"neighbours": "12 Ir at a mean 2.72 Å", "Voronoi_volume_A3": 14.2}, "guest_to_neighbours_A": {"Ir": [2.62, 2.63, 2.64, 2.67, 2.69, 2.7, 2.74, 2.75, 2.76, 2.76, 2.78, 2.79]}, "guest_Voronoi_volume_A3": 14.1, "largest_move_of_the_host_A": 0.04, "guest_Bader_charge_e": 1.24, "segregation_energy_eV": -0.19}}, {"form": "in place of Ir, 3.0 Å from the plane (the tightest site)", "r²SCAN": {"site_without_the_guest": {"neighbours": "12 Ir at a mean 2.70 Å", "Voronoi_volume_A3": 13.9}, "guest_to_neighbours_A": {"Ir": [2.65, 2.65, 2.65, 2.65, 2.7, 2.71, 2.71, 2.71, 2.72, 2.72, 2.72, 2.73]}, "guest_Voronoi_volume_A3": 13.8, "largest_move_of_the_host_A": 0.03, "guest_Bader_charge_e": 1.21, "segregation_energy_eV": 0.08}}, {"form": "in place of Ir, 0.9 Å from the plane (the roomiest site)", "r²SCAN": {"site_without_the_guest": {"neighbours": "12 Ir at a mean 2.80 Å", "Voronoi_volume_A3": 15.9}, "guest_to_neighbours_A": {"Ir": [2.73, 2.73, 2.74, 2.74, 2.76, 2.76, 2.76, 2.77, 2.86, 2.86, 2.87, 2.88]}, "guest_Voronoi_volume_A3": 15.7, "largest_move_of_the_host_A": 0.03, "guest_Bader_charge_e": 1.19, "segregation_energy_eV": 0.24}}], "lowest_form": {"segregation_energy_eV": {"r²SCAN": -0.19, "PBEsol": -0.19, "RPBE": -0.18}, "agreement": "The methods agree on the sign. In r²SCAN, PBEsol and RPBE the boundary binds the guest. They span 0.01 eV, or 5% of the largest."}, "cohesion": {"method": "The cell is parted at the weakest cut that was found for the clean boundary (others may be as weak) by 13 Å of vacuum, with a dipole correction, and relaxed. The change in the work of separation is the guest's energy on the faces less that in its lowest form at the boundary (Rice and Wang's measure), so a positive one strengthens it and a negative one embrittles it. This is ideal brittle parting, with no plasticity, and it matters only as far as the guest gathers there. r²SCAN relaxed 1 of the potential's forms on the faces.", "lab_check": "This sort passed its lab check, of the sign of a guest's effect on cohesion in metals. Most of those measurements are loose, and the size of the change is unchecked.", "with_the_guest_in_its_lowest_form_on_or_just_under_either_face": {"form": "in place of Ir, 1.7 Å beneath the outermost plane of a face", "r²SCAN": {"site_without_the_guest": {"neighbours": "12 Ir at a mean 2.70 Å", "Voronoi_volume_A3": 13.9}, "guest_to_neighbours_A": {"Ir": [2.59, 2.59, 2.59, 2.59, 2.71, 2.71, 2.71, 2.71, 2.78, 2.78, 2.78, 2.78]}, "guest_Voronoi_volume_A3": 13.8, "largest_move_of_the_host_A": 0.03, "guest_Bader_charge_e": 1.29, "change_in_work_function_eV": -0.09, "segregation_energy_eV": -0.32}, "change_in_work_of_separation_eV_per_guest": {"r²SCAN": -0.13, "PBEsol": -0.1, "RPBE": -0.12}, "at_this_coverage": {"r²SCAN": {"J_m2": -0.03, "percent_of_the_clean_work": -0.6}}, "agreement": "The methods agree on the sign. In r²SCAN, PBEsol and RPBE it lowers the work of separation of the boundary. They span 0.03 eV, or 23% of the largest."}, "with_the_guest_left_where_that_cut_finds_it": "the same form"}, "structure": {"about": "The lowest form at the boundary, relaxed in r²SCAN, in Å, from the guest outwards. The boundary is normal to z.", "cell": [[6.079, 6.079, 0.0], [-6.079, 6.079, 0.0], [-1.223, -2.433, 27.438]], "atoms": "Mo 0.00 0.00 0.00; Ir -0.57 1.84 -1.78; Ir 1.85 0.62 -1.76; Ir 0.64 -1.86 -1.75; Ir -2.39 1.18 0.06; Ir 1.23 2.40 0.11; Ir -1.20 -2.42 0.06; Ir 2.44 -1.23 0.07; Ir -0.60 1.79 2.00; Ir -1.80 -0.62 1.99; Ir 1.82 0.57 1.99; Ir 0.62 -1.83 2.00; Ir -1.81 -0.62 -2.03; Ir -3.60 -1.22 0.07; Ir -1.19 3.63 0.06; Ir 3.65 1.17 0.07; Ir 1.21 -3.65 0.11; Ir 0.01 -0.02 3.92; Ir 0.01 -1.25 -4.10; Ir -1.21 1.15 -4.10; Ir 0.65 4.23 -1.76; Ir 3.04 3.01 -1.76; Ir -3.05 3.01 -1.76; Ir -0.58 -4.26 -1.77; Ir -4.26 0.62 -1.76; Ir 1.24 2.39 -3.80; Ir -4.24 0.58 2.00; Ir 0.63 4.25 2.00; Ir -3.01 -3.06 2.01; Ir 4.27 -0.63 2.00; Ir -2.41 1.19 3.92; Ir -0.61 -4.27 2.01; Ir 1.23 2.40 3.93; Ir -1.19 -2.44 3.92; Ir 3.07 -3.07 2.01; Ir 4.27 -0.64 -2.06; Ir 2.44 -1.25 3.92; Ir 2.46 -0.06 -4.11; Ir -2.39 -2.46 -4.10; Ir 1.24 -3.71 -3.82; Ir -3.61 -0.05 -4.10; Ir -1.20 3.64 3.94; Ir -3.65 -1.26 3.94; Ir 3.68 1.20 3.94; Ir 1.24 -3.69 3.95; Ir -2.39 3.62 -4.10; Ir 0.63 0.58 -5.93; Ir 0.01 6.06 0.06; Ir -0.59 1.81 5.85; Ir -1.82 -0.63 5.84; Ir 1.85 0.58 5.85; Ir 0.62 -1.86 5.85; Ir -1.80 -0.65 -5.97; Ir 0.01 4.84 -4.10; Ir 4.87 1.16 -4.10; Ir 1.84 -1.88 -5.93; Ir -0.57 3.00 -5.93; Ir -0.57 -3.08 -5.93; Ir -3.03 1.78 -5.93; Ir 3.05 1.78 -5.93; Ir 0.62 4.22 5.85; Ir -4.23 0.58 5.85; Ir 0.02 -6.10 3.92; Ir 4.26 -0.63 5.85; Ir -3.02 -3.07 5.86; Ir -0.59 -4.27 5.85; Ir 3.06 -3.07 5.86; Ir 4.28 -0.65 -5.97; Ir 1.84 4.20 -5.93; Ir 0.01 -0.03 7.75; Ir 0.03 -1.25 -7.87; Ir -1.20 1.19 -7.87; Ir -5.45 0.58 -5.93; Ir 2.44 -0.04 -7.87; Ir -2.42 1.20 7.79; Ir 1.24 2.40 7.79; Ir -1.21 -2.46 7.79; Ir 2.45 -1.25 7.79; Ir 1.24 2.39 -7.87; Ir -2.41 -2.48 -7.87; Ir -3.64 -0.04 -7.87; Ir -1.21 3.62 7.79; Ir -3.63 -1.25 7.79; Ir 3.66 1.20 7.79; Ir 1.24 -3.67 7.79; Ir 1.24 -3.69 -7.87; Ir -2.41 3.60 -7.87; Ir 0.03 4.83 -7.87; Ir 4.88 1.19 -7.87; Ir -0.58 1.78 9.62; Ir 1.82 0.57 9.62; Ir -1.79 -0.63 9.62; Ir 0.62 -1.84 9.62; Ir 0.62 0.57 -9.79; Ir 0.02 -6.11 7.75; Ir -1.80 -0.64 -9.79; Ir 1.86 -1.86 -9.79; Ir -0.58 3.02 -9.79; Ir -0.58 -3.06 -9.79; Ir -3.02 1.77 -9.79; Ir 3.06 1.77 -9.79; Ir -4.26 0.57 9.62; Ir -0.58 -4.30 9.62; Ir 4.29 -0.63 9.62; Ir 4.28 -0.64 -9.79; Ir -3.02 -3.07 9.92; Ir 1.86 4.22 -9.79; Ir 3.06 -3.07 9.92; Ir -5.46 -1.84 9.62; Ir 0.01 -0.03 11.65; Ir 0.03 -1.25 -11.71; Ir -1.20 1.19 -11.71; Ir 0.61 6.65 -9.79; Ir 2.44 -0.04 -11.71; Ir 1.24 2.40 -11.71; Ir -1.22 2.41 11.96; Ir -3.64 -0.04 -11.71; Ir 2.46 1.20 11.96; Ir -2.43 -1.26 11.96; Ir 1.24 -2.48 11.96; Ir 1.24 -3.68 -11.71; Ir -2.41 3.60 -11.71; Ir -3.62 1.20 11.96; Ir 3.65 -1.26 11.96; Ir -1.22 -3.67 11.96; Ir 0.03 4.83 -11.71; Ir 4.88 1.19 -11.71; Ir 3.67 3.60 -11.71; Ir -4.84 -2.48 11.96; Ir 0.01 -6.11 11.65; Ir 0.63 0.59 -13.65; Ir -1.80 -0.64 -13.61; Ir 1.84 -1.87 -13.65; Ir -0.57 3.01 -13.65; Ir -0.57 -3.07 -13.65; Ir -3.03 1.79 -13.65; Ir 3.05 1.79 -13.65; Ir 4.28 -0.64 -13.61; Ir 1.84 4.21 -13.65; Ir 0.63 6.67 -13.65"}, "run_times": ["relaxations with the learned potential PET-MAD, which propose the guest's sites, 3 runs (108 to 140 atoms): 116 to 206 s each on 16 vCPUs (AMD EPYC).", "r²SCAN relaxation, 4 runs (108 to 109 atoms): 135 to 540 s each on 8 vCPUs (AMD EPYC, Intel Xeon).", "r²SCAN single point, with a search for lower electronic states, in the DFT code, 10 runs (108 to 140 atoms): 302 to 3,584 s each on 16 vCPUs (AMD EPYC, AMD EPYC 9755, Intel Xeon).", "PBEsol stresses of the perfect crystal, for its lattice, in the DFT code (1 atoms): 5 s on 16 vCPUs (AMD EPYC).", "PBEsol single point, with a search for lower electronic states, in the DFT code, 2 runs (108 atoms): 139 to 237 s each on 8 vCPUs (AMD EPYC).", "RPBE stresses of the perfect crystal, for its lattice, in the DFT code (1 atoms): 5 s on 16 vCPUs (AMD EPYC).", "RPBE single point, with a search for lower electronic states, in the DFT code, 2 runs (108 atoms): 145 to 235 s each on 8 vCPUs (AMD EPYC).", "r²SCAN relaxation, 2 runs (140 atoms): 12 to 15 s each on one H200.", "r²SCAN relaxation, 12 runs (140 atoms): 210 to 690 s each on 16 vCPUs (AMD EPYC, Intel Xeon).", "r²SCAN single point, with a search for lower electronic states, in the DFT code, 2 runs (140 atoms): 56 to 82 s each on one H200.", "PBEsol single point, with a search for lower electronic states, in the DFT code (140 atoms): 381 s on 16 vCPUs (AMD EPYC).", "PBEsol single point, with a search for lower electronic states, in the DFT code, 2 runs (140 atoms): 26 to 29 s each on one H200.", "RPBE single point, with a search for lower electronic states, in the DFT code (140 atoms): 385 s on 16 vCPUs (AMD EPYC).", "RPBE single point, with a search for lower electronic states, in the DFT code, 2 runs (140 atoms): 28 to 33 s each on one H200.", "r²SCAN relaxation (140 atoms): 25 s on one H100.", "r²SCAN single point, with a search for lower electronic states, in the DFT code (140 atoms): 107 s on one H100.", "PBEsol single point, with a search for lower electronic states, in the DFT code (140 atoms): 29 s on one H100.", "RPBE single point, with a search for lower electronic states, in the DFT code (140 atoms): 33 s on one H100."]}